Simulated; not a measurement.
{"subject": "a clean grain boundary", "material": "HfN (rock salt)", "boundary": "Σ75 (7-51)[11-2] symmetric tilt boundary", "method": "Plane-wave PAW DFT in our DFT code, at 0 K, without vibrations or spin–orbit coupling. The cell is a periodic bicrystal of 88 atoms, with two equivalent boundaries about 12 Å apart. r²SCAN relaxed its atoms (to 0.01 eV/Å, from a shaken start in place of the program's test for saddles) and its third vector, with the other two held at r²SCAN's bulk lattice. The boundary's energy is the bicrystal's excess over the perfect crystal, on the same k-points in the plane. The work of separation is the energy to part one boundary into two faces in the same repeat, so it has no plastic work and no larger reconstruction. The faces are as the cut leaves them, and may keep part of the boundary. r²SCAN relaxed the faces on a coarser mesh, and their energy is on the bicrystal's. The values in PBEsol and RPBE are single points on r²SCAN's structures, scaled evenly to each method's own bulk volume. The bicrystal's mesh has 78 k-points, a Gaussian smearing of 0.15 eV is extrapolated to none, and the smooth cutoff's middle is 510 eV in r²SCAN, 480 eV in PBEsol and 480 eV in RPBE. The search for lower electronic states was on for these energies.", "search": "Potentials only proposed the structures. 6,080 trials, many with annealing, varied the grains' slide and the boundary's number of atoms, in repeats of up to 2 coincidence cells, at the crystal's own composition. Most ran on the learned potential NEP89, and the learned potential PET-MAD ranked the best. The first two searches, which were independent, did not end on the same energy. r²SCAN relaxed 4 candidates, and this is the lowest that ended soundly, or the simplest within 0.003 J/m² plus 0.7% of it. The cut is the weakest that the potential found among 80 flat and wavy ones, with the two weakest compared in r²SCAN.", "lab_check": "Our energies of conducting compounds' boundaries have no lab check, as we found no usable measurement.", "our_tests": "These are of samples from all our crystals. Of 62 boundaries searched again, about three times as long and from other seeds, 4 fell by 3 to 5% in energy and no other by over 1%. In 30, grains 1.7 times as thick changed the energy by 1.3% on average (at most 6.5%), and the excess volume by 0.03 Å (10% of its mean). Relaxing 13 again, with no symmetry and the program's own tolerances and test for saddles, left 12 within 0.5%, while one grain of the other transformed. On six, VASP's r²SCAN was within 3% of our DFT code's in the work of separation, and in the energy within 4%, or 0.003 J/m² for a twin of 0.02.", "doubts": ["Its work of separation is an upper bound, as a larger repeat or a further search may find a weaker cut."], "geometry": {"relation": "The upper grain is the lower one turned by 180° about the boundary's normal.", "disorientation_deg": 23.1, "lower_grain's_directions": {"x": "[11-2]", "y": "[354]"}, "r²SCAN_lattice_constants_A": [4.525, 4.525, 4.525], "in_series": ["symmetric tilt about [11-2], at 23.1° (the tilt angle, which is 0° on (1-10))"]}, "boundary_energy_J_m2": {"r²SCAN": 1.876, "PBEsol": 2.224, "RPBE": 1.64}, "work_of_separation_J_m2": {"r²SCAN": 3.14, "PBEsol": 3.28, "RPBE": 2.38}, "agreement": "The methods agree on the sign of the boundary's energy, and span 31% of r²SCAN's value. The methods agree on the sign of the work of separation, and span 29% of r²SCAN's value.", "r²SCAN_plain_faces": {"about": "r²SCAN relaxed the perfect crystal's slab, 14 Å thick or more and in its smallest repeat, at the flat cut on this plane that the potential found weakest. Where the grains' planes differ, it's the mean of their two slabs. The work to those faces is the work of that cleaving less the boundary's energy.", "work_of_cleaving_the_perfect_crystal_J_m2": 5.05, "work_of_separation_to_those_faces_J_m2": 3.17}, "r²SCAN_form": {"about": "A bond joins unlike atoms within 2.83 Å, so any between like atoms go uncounted. An atom is disturbed if its nearest shells, of twelve or more atoms, lie, as a root mean square, over a tenth of the shortest bond from their places in either grain. A hole's radius is the distance from its middle to the nearest nucleus. Counts are for one boundary.", "excess_volume_A3_per_A2": 0.74, "repeat_in_coincidence_cells": 1, "repeat's_area_A2": 44.3, "the_boundary's_plane_is": "no mirror or glide plane", "disturbed_atoms_per_nm2": 51.9, "net_bonds_missing_per_nm2": 15.8, "bonds_cut_in_separation_per_nm2": 18.0, "shortest_distances_A": {"bicrystal": {"Hf–Hf": 3.04, "Hf–N": 2.04, "N–N": 2.81}, "bulk": {"Hf–Hf": 3.2, "Hf–N": 2.26, "N–N": 3.2}}, "roomiest_hole's_radius_A": {"bicrystal": 2.5, "bulk": 1.96}}, "r²SCAN_sites": {"about": "The 12 most disturbed of the boundary's unlike sites, and then the bulk's.", "columns": ["element", "height_over_the_boundary_A", "in_each_repeat", "bonds", "shortest_bond_A", "mean_bond_A", "voronoi_volume_A3", "bader_charge_e"], "rows": [["N", 0.3, 1, 4, 2.04, 2.1, 13.7, -1.77], ["Hf", 1.27, 1, 4, 2.04, 2.19, 16.6, 1.78], ["N", -1.06, 1, 4, 2.06, 2.11, 13.3, -1.78], ["Hf", -1.98, 1, 5, 2.06, 2.23, 14.8, 2.0], ["N", -1.76, 1, 5, 2.21, 2.29, 14.5, -1.92], ["Hf", 0.41, 1, 5, 2.23, 2.43, 17.4, 1.44], ["N", 1.74, 1, 5, 2.17, 2.2, 12.7, -1.86], ["Hf", 0.33, 1, 6, 2.11, 2.2, 10.7, 2.18], ["N", 0.4, 1, 6, 2.23, 2.27, 11.8, -2.03], ["N", 2.51, 1, 6, 2.19, 2.28, 11.8, -2.08], ["Hf", -1.36, 1, 5, 2.21, 2.32, 15.7, 1.62], ["Hf", -1.15, 1, 6, 2.07, 2.2, 10.6, 2.18], ["Hf", "bulk", null, 6, 2.26, 2.26, 11.6, 2.02], ["N", "bulk", null, 6, 2.26, 2.26, 11.6, -2.02]]}, "r²SCAN_other_forms": [{"repeat_in_coincidence_cells": 2, "boundary_energy_J_m2": 1.9, "excess_volume_A3_per_A2": 0.76}, {"repeat_in_coincidence_cells": 1, "boundary_energy_J_m2": 1.92, "excess_volume_A3_per_A2": 0.64}], "r²SCAN_structure": {"about": "The relaxed bicrystal, in Cartesian Å. One boundary lies at z = 12.24, and the other at about 0.", "cell": [[5.542, 0.0, 0.0], [-2.771, 8.0, 0.0], [0.0, 0.0, 24.473]], "atoms": ["N -1.05 7.90 0.30", "Hf -0.08 1.11 0.33", "N 3.62 2.35 0.40", "Hf 1.84 3.71 0.41", "Hf -1.93 6.34 1.27", "N 1.86 7.62 1.74", "Hf 2.76 0.85 1.88", "N 0.91 2.17 2.06", "Hf -0.99 3.47 2.18", "N 2.70 4.68 2.51", "Hf 0.92 5.97 2.79", "N -0.97 7.25 3.09", "Hf -0.01 0.58 3.46", "N 3.69 1.89 3.64", "Hf 1.82 3.16 3.83", "N -0.03 4.38 4.14", "Hf -1.86 5.65 4.36", "N 1.81 6.94 4.65", "Hf 2.73 0.22 4.94", "N 0.93 1.58 5.23", "Hf -0.95 2.80 5.45", "N 2.75 4.07 5.70", "Hf 0.92 5.36 5.98", "N -0.97 6.59 6.19", "Hf 2.74 7.92 6.51", "N 3.69 1.23 6.79", "Hf 1.82 2.48 7.05", "N -0.01 3.76 7.33", "Hf 3.70 5.02 7.55", "N 1.81 6.28 7.78", "Hf -0.03 7.60 7.98", "N 0.92 0.95 8.37", "Hf 4.59 2.18 8.74", "N 2.78 3.46 8.92", "Hf 0.97 4.72 9.18", "N -0.92 5.95 9.35", "Hf 2.76 7.31 9.53", "N 3.64 0.54 9.73", "Hf 1.79 1.84 10.25", "N 0.06 3.19 10.47", "Hf 3.78 4.39 10.87", "N 1.90 5.70 10.95", "Hf 0.06 7.01 11.08", "N 1.02 0.16 11.18", "N 3.82 0.10 12.54", "Hf 2.85 6.89 12.57", "N -0.85 5.65 12.63", "Hf 0.93 4.29 12.64", "Hf 4.70 1.66 13.51", "N 0.91 0.38 13.98", "Hf 0.01 7.15 14.12", "N 1.86 5.83 14.30", "Hf 3.76 4.53 14.42", "N 0.07 3.32 14.74", "Hf 1.85 2.03 15.03", "N 3.75 0.75 15.33", "Hf 2.78 7.42 15.70", "N -0.91 6.11 15.88", "Hf 0.95 4.84 16.06", "N 2.80 3.62 16.37", "Hf 4.63 2.35 16.60", "N 0.96 1.06 16.89", "Hf 0.04 7.78 17.18", "N 1.84 6.42 17.46", "Hf 3.72 5.20 17.69", "N 0.02 3.93 17.94", "Hf 1.85 2.64 18.21", "N 3.74 1.41 18.42", "Hf 0.03 0.08 18.74", "N -0.92 6.77 19.03", "Hf 0.95 5.52 19.28", "N 2.78 4.24 19.56", "Hf -0.93 2.98 19.79", "N 0.96 1.72 20.01", "Hf 2.80 0.40 20.22", "N 1.85 7.05 20.61", "Hf -1.82 5.82 20.98", "N -0.01 4.54 21.16", "Hf 1.80 3.28 21.41", "N 3.70 2.05 21.59", "Hf 0.01 0.69 21.77", "N -0.87 7.46 21.97", "Hf 0.99 6.16 22.49", "N 2.71 4.81 22.71", "Hf -1.01 3.61 23.11", "N 0.87 2.30 23.19", "Hf 2.71 0.99 23.32", "N 1.75 7.84 23.41"]}, "run_times": ["search for the boundary's low forms, on the learned potential NEP89 (in LAMMPS) and the learned potential PET-MAD, 6 runs: 339 to 1,315 s each on 16 vCPUs (AMD EPYC, Intel Xeon).", "r²SCAN relaxation of the bulk, in our DFT code (2 atoms): 20 s on 16 vCPUs (AMD EPYC).", "r²SCAN relaxation of one form of the boundary, with single points of it and of the perfect crystal, in our DFT code, 4 runs (88 to 184 atoms): 30 to 50 s each on one H100.", "r²SCAN single points of the bicrystal and the perfect crystal, in our DFT code, 2 runs (88 to 184 atoms): 73 to 113 s each on one H100.", "search for the weakest cut, on the learned potential PET-MAD (88 atoms): 78 s on 16 vCPUs (AMD EPYC).", "r²SCAN relaxation and single point of the cleaved cell, in our DFT code, 2 runs (88 atoms): 86 to 275 s each on one H100.", "PBEsol relaxation of the bulk, in our DFT code (2 atoms): 17 s on 16 vCPUs (AMD EPYC).", "PBEsol single points of the bicrystal and the perfect crystal, in our DFT code (88 atoms): 1,487 s on 16 vCPUs (Intel Xeon).", "PBEsol single point of the cleaved cell, in our DFT code (88 atoms): 35 s on one H100.", "RPBE relaxation of the bulk, in our DFT code (2 atoms): 18 s on 16 vCPUs (AMD EPYC).", "RPBE single points of the bicrystal and the perfect crystal, in our DFT code (88 atoms): 1,377 s on 16 vCPUs (Intel Xeon).", "RPBE single point of the cleaved cell, in our DFT code (88 atoms): 35 s on one H100.", "r²SCAN single points of the bicrystal and the perfect crystal, in our DFT code (88 atoms): 1,887 s on 16 vCPUs (Intel Xeon).", "search for the perfect crystal's weakest flat cut, on the learned potential PET-MAD (54 atoms): 25 s on 8 vCPUs (Intel Xeon).", "r²SCAN relaxation and single point of the cleaved cell, in our DFT code (54 atoms): 3,994 s on 16 vCPUs (Intel Xeon)."]}